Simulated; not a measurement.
{"series": "Core-level shifts of Al in tetragonal SrTiO₃", "what_changes": "its site, its partner and the charge", "about": "These values are gathered from the members' own records, and the series may have further members that aren't given here. A pair of members is compared in the methods that have both. The methods disagree on it if two put it in opposite orders, each by more than any stated margin, and it's otherwise too close to tell if one is within that margin. Signs are counted likewise. A percentage is null where the mean size is within the margin. Agreement between methods doesn't show that they're right.", "quantities": [{"quantity": "its Al 2p shift, against the line of Al_Ti(-1) in the same crystal, in eV", "methods_and_checks": ["Each is a ΔSCF shift in VASP, with a whole core hole, on r²SCAN's structure in a cell of 130 sites, and is positive for a higher binding energy. A small v is a vacancy. This method missed its lab check: r²SCAN's shifts of hosts' atoms were a mean 56% off those measured for the same bonds at surfaces, at interfaces and in films, mostly too large at charged defects and too small at neutral ones, and its shifts of guests were 89% off. That of Si–H in silicon had the wrong sign, and no metal's line was checked. In our tests on a few gas molecules, the frozen core of this PAW file for Al put two Al 2p shifts a mean 0.15 eV (12%) off all-electron ΔSCF's in PySCF."], "members": [{"member": "Al_Ti–F_O(0)", "note": "The Al has 5 O at 1.85 to 1.91 Å and 1 F at 1.95 Å. The site of O that holds F is of kind 2 of 2, which has 2 Ti at 1.96 Å and 4 Sr at 2.76 Å in the perfect crystal.", "r²SCAN": 0.22, "HSE06": 0.23, "PBEsol": 0.2}, {"member": "Al_Ti–H_i(0)", "note": "The Al has 6 O at 1.86 to 1.95 Å.", "r²SCAN": 0.08, "HSE06": 0.08, "PBEsol": 0.06}, {"member": "Al_Ti–Mg_Ti(-1)", "note": "The Al has 6 O at 1.80 to 1.95 Å.", "r²SCAN": 0.0, "HSE06": 0.0, "PBEsol": -0.03}, {"member": "Al_Ti–Nb_Ti(0)", "note": "The Al has 6 O at 1.92 to 1.93 Å.", "r²SCAN": 0.01, "HSE06": 0.01, "PBEsol": 0.0}, {"member": "Al_Ti–v_O(+1)", "note": "The Al has 5 O at 1.78 to 1.90 Å. The empty site of O is of kind 2 of 2, which has 2 Ti at 1.96 Å and 4 Sr at 2.76 Å in the perfect crystal.", "r²SCAN": 0.0, "HSE06": 0.02, "PBEsol": 0.01}], "agreement": {"margin": 0.1, "all methods": {"on_each_member's_sign": {"agree": 1, "disagree": 0, "too_close_to_tell": 4}, "on_each_pair's_order": {"agree": 4, "disagree": 0, "too_close_to_tell": 6}}, "HSE06 against r²SCAN": {"on_each_member's_sign": {"agree": 1, "disagree": 0, "too_close_to_tell": 4}, "on_each_pair's_order": {"agree": 4, "disagree": 0, "too_close_to_tell": 6}, "mean_difference": 0.006, "mean_absolute_difference_as_percent_of_the_mean_size": null, "mean_absolute_difference_in_changes_between_members_as_percent_of_their_mean_size": 9.6}, "PBEsol against r²SCAN": {"on_each_member's_sign": {"agree": 1, "disagree": 0, "too_close_to_tell": 4}, "on_each_pair's_order": {"agree": 4, "disagree": 0, "too_close_to_tell": 6}, "mean_difference": -0.014, "mean_absolute_difference_as_percent_of_the_mean_size": null, "mean_absolute_difference_in_changes_between_members_as_percent_of_their_mean_size": 17.3}}}]}